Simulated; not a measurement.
{"material": "P6₃/mmc Sr(10-11) on P6₃mc MgTe(10-10)", "family": "metals on semiconductors and insulators", "design": {"substrate": "MgTe", "film": "Sr", "fit": 1}, "method": "One abrupt interface between two stoichiometric slabs in vacuum, at 0 K, with the film strained to the substrate. Indices are on the axes of each space group's standard setting. Each crystal was relaxed beforehand in r²SCAN+rVV10 in VASP. The learned potential PET-MAD ranked its faces and endings, and with D3 chose the arrangement, and but for magnetic metals and some other magnets set the film's thinning and inner displacements and each slab's far face, which DFT holds as they are. r²SCAN+rVV10 in our DFT code (PAW, 480 eV, dipole correction) relaxed up to 6 Å on each side of the interface, and the same atoms of each slab alone, for up to three pairs of endings. The values are those of the pair with the highest work of separation less the cost of its two cuts, which is the potential's less what the bare slabs gain in DFT. Band edges are those of the unstrained bulk crystals in HSE06, plus any spin–orbit shift from r²SCAN in VASP, lined up by the atoms' potentials in each slab's middle, and followed to the interface along any field there.", "check_against_measurements": {"summary": "The barriers were compared with published measurements on 249 pairs, whatever face was measured and with a pair's two barriers related by its measured gap, and were 0.45 eV off for electrons and 0.53 for holes (root mean square), with the largest misses on wide gaps. Their differences between two substrates under one metal beat predicting none, though for electrons only narrowly without the gaps of over 5 eV, but those between two metals on one substrate didn't: they were 0.44 eV off against 0.38, though 70% of those measured at 0.2 eV or more had the right sign. The works were compared with those of 62 pairs, mostly from liquid drops on ceramics or glass and then raised by 28% (the median by which the solid metals' calculated surface energies exceed their liquids' measured surface tensions), and were 0.76 J/m² too high on average, most of all on nitrides, SiC and diamond, and their differences were worse than predicting none (1.04 against 0.54 J/m²). The dipole is unchecked. Where two metals' barriers were calculated to differ by 0.65 eV or more, the measured difference was typically a third of that, so a ranking of metals is the calculation's, and may not hold in real contacts. The 25 electron barriers that were calculated at 0.6 eV or less, with 1.5 eV or more for holes, were 0.5 eV too low on average. About a fifth of the library was added after this comparison: most of its magnets, ordered alloys and semimetals, every crystal of over 24 atoms, and those with Pr, Nd or a noble gas. Eleven electron barriers with those metals, seven of them Cr's, were then 0.77 eV off, or 0.43 without Cr on BN, which was 2.2 eV too low. Three more were stopped unfinished.", "properties": {"electron barrier": {"bar": "missed, with an error in a change of substrate of 0.63 eV, against a bar of 0.40 and 1.31 for predicting no change", "least_change_taken_as_resolved": "0.65 eV"}, "hole barrier": {"bar": "missed, with an error in a change of substrate of 0.80 eV, against a bar of 0.40 and 1.71 for predicting no change", "least_change_taken_as_resolved": "0.8 eV"}}, "failed": {"a barrier's change between two metals on one substrate": "an error of 0.44 eV, against a bar of 0.40 and 0.38 for predicting no change", "work of separation": "an error in a change of 1.04 J/m², against a bar of 0.45 and 0.54 for predicting no change"}}, "known_limit": "Against measurements of liquid metals on crystals with a gap, this method's works of separation did worse than predicting no change. They are those of ideal, clean faces, and can be many times the measured ones, above all on diamond, SiC and nitrides.", "warnings": ["Nothing tests how far the two crystals would react in time, or whether this interface could be grown. Other faces, endings or oxygen contents can give very different values."], "substrate": {"formula": "MgTe", "space_group": "P6_3mc", "lattice_lengths_A": [4.554, 4.554, 7.436], "face": "(10-10)", "cells_in_the_ending": 1, "outer_planes_before_relaxing": "MgTe, MgTe at 1.3 Å", "on_the_relaxed_bare_face": "each element's outermost atom lies at a depth of 0.0 Å for Te and 0.9 Å for Mg", "hse06_gap_eV": 3.11, "r2scan_rvv10_gap_without_spin_orbit_coupling_eV": 3.15, "spin_orbit_coupling_included": true, "bare_ionisation_energy_eV": 6.28, "bare_electron_affinity_eV": 3.16}, "film": {"formula": "Sr", "space_group": "P6_3/mmc", "lattice_lengths_A": [4.275, 4.275, 7.102], "face": "(10-11)", "cells_in_the_ending": 1, "outer_planes_before_relaxing": "Sr, Sr at 0.5 Å", "note": "The lattice lengths are the unstrained crystal's, and the bare levels the strained film's.", "bare_work_function_eV": 2.59}, "fit": "4 cells of Sr(10-11) on 4 of MgTe(10-10), with [1-210] along [1-21-3], in 135.5 Å² and 112 atoms; the film is strained by +3.0% and −4.0% in the plane and +0.3% along its normal", "values": {"electron_barrier_eV": 0.8, "hole_barrier_eV": 2.31, "work_of_separation_J_per_m2": 0.81, "shortest_distance_across_A": 3.32, "interface_dipole_eV": -1.37}, "standard_errors": {}, "definitions": {"electron_barrier_eV": "The substrate's conduction edge less the Fermi level.", "hole_barrier_eV": "The Fermi level less the substrate's valence edge.", "work_of_separation_J_per_m2": "The energy to part the interface into two relaxed slabs, with the film still strained.", "shortest_distance_across_A": "The shortest distance between an atom of the substrate and one of the film.", "interface_dipole_eV": "How far joining raises the film's levels against the substrate's, from where a common vacuum level puts them."}, "search": ["the learned potential PET-MAD, with D3's dispersion, relaxed 32 placings, and has a work of separation of 0.81 J/m² for this one", "MgTe ends, before relaxing and in one cell of its face, in MgTe, MgTe at 1.3 Å", "Sr ends, before relaxing and in one cell of its face, in Sr, Sr at 0.5 Å"], "other_endings": [], "bonding": "shortest distance across 3.32 Å (Sr–Te, the film's atom first); contacts within 1.17 times their covalent radii and 0.7 Å of both atoms' shortest: Sr–Te 8.1 per nm² at 3.32–3.62 Å, Sr–Mg 8.9 per nm² at 3.46–3.64 Å", "structure": {"cell_A": [[4.554, 7.436, 0.0], [-13.663, 7.436, 0.0], [0.0, 0.0, 43.2]], "symbols": "Mg Te Mg Te Mg Te Mg Te Mg Te Mg Te Mg Te Mg Te Mg Te Mg Te Mg Te Mg Te Mg Te Mg Te Mg Te Mg Te Mg Te Mg Te Mg Te Mg Te Mg Te Mg Te Mg Te Mg Te Mg Te Mg Te Mg Te Mg Te Mg Te Mg Te Mg Te Mg Te Mg Te Mg Te Mg Te Mg Te Mg Te Mg Te Mg Te Mg Te Sr Sr Sr Sr Sr Sr Sr Sr Sr Sr Sr Sr Sr Sr Sr Sr Sr Sr Sr Sr Sr Sr Sr Sr Sr Sr Sr Sr Sr Sr Sr Sr", "substrate_atoms": 80, "positions_from_the_learned_potential_A": [[-4.55, 6.94, 7.4], [-4.56, 11.86, 6.54], [-6.83, 11.19, 7.96], [-6.83, 8.32, 8.1], [-6.83, 7.42, 10.76], [-6.83, 12.07, 10.67], [-9.11, 11.17, 12.01], [-9.11, 8.38, 12.01], [-4.55, 7.46, 14.64], [-4.55, 12.1, 14.64], [-6.83, 11.17, 15.95], [-6.83, 8.38, 15.95], [-6.83, 7.46, 18.58], [-6.83, 12.1, 18.58], [-9.11, 11.16, 19.85], [-9.11, 8.37, 19.94], [-4.57, 7.38, 22.49], [-4.56, 12.0, 22.55], [-6.91, 11.16, 23.84], [-6.89, 8.26, 23.91], [0.0, 6.94, 7.4], [-4.56, 4.42, 6.54], [-6.83, 3.75, 7.96], [-2.27, 8.32, 8.1], [-2.28, 7.42, 10.76], [-6.83, 4.64, 10.67], [-4.55, 11.17, 12.01], [-4.55, 8.38, 12.01], [-0.0, 7.46, 14.64], [-4.55, 4.66, 14.64], [-6.83, 3.74, 15.95], [-2.28, 8.38, 15.95], [-2.28, 7.46, 18.58], [-6.83, 4.66, 18.58], [-4.55, 11.16, 19.86], [-4.56, 8.38, 19.92], [0.05, 7.5, 22.55], [-4.56, 4.61, 22.51], [-6.8, 3.7, 23.9], [-2.3, 8.26, 23.98], [-9.11, 6.94, 7.4], [-9.11, 11.86, 6.54], [2.28, 3.75, 7.96], [-11.38, 8.32, 8.1], [-11.39, 7.42, 10.76], [2.28, 4.64, 10.67], [0.0, 3.74, 12.01], [0.0, 0.95, 12.01], [-9.11, 7.46, 14.64], [-9.11, 12.1, 14.64], [2.28, 3.74, 15.95], [-11.39, 8.38, 15.95], [-11.39, 7.46, 18.58], [2.28, 4.66, 18.58], [0.0, 3.75, 19.88], [0.0, 0.96, 19.93], [-9.18, 7.35, 22.5], [-9.13, 12.12, 22.49], [-11.33, 11.22, 23.93], [-11.41, 8.29, 24.01], [-9.11, 14.38, 7.4], [-0.0, 4.42, 6.54], [-2.28, 3.75, 7.96], [2.28, 8.32, 8.1], [2.28, 7.42, 10.76], [-2.28, 4.64, 10.67], [-4.55, 3.74, 12.01], [0.0, 8.38, 12.01], [-0.0, 0.02, 14.64], [-0.0, 4.66, 14.64], [-2.28, 3.74, 15.95], [2.28, 8.38, 15.95], [2.28, 7.46, 18.58], [-2.28, 4.66, 18.58], [-4.55, 3.72, 19.85], [0.0, 8.38, 19.93], [-0.05, 0.05, 22.53], [0.09, 4.7, 22.52], [-2.22, 4.12, 23.97], [2.29, 8.55, 23.96], [-9.66, 13.89, 36.66], [-9.97, 6.45, 36.13], [-0.92, 1.63, 33.45], [-8.04, 12.86, 32.9], [0.86, 7.86, 30.04], [-13.17, 7.76, 29.71], [-6.92, 13.4, 26.54], [2.34, 6.32, 26.4], [-6.25, 4.6, 36.66], [-2.0, 4.59, 36.13], [-6.61, 7.21, 33.45], [-4.63, 3.56, 32.9], [-9.16, 6.48, 30.03], [-4.83, 6.49, 29.77], [-4.36, 2.78, 26.37], [-6.95, 6.1, 26.47], [-11.94, 10.18, 36.66], [-7.69, 10.17, 36.13], [1.36, 5.35, 33.45], [-10.32, 9.14, 32.9], [-1.36, 4.11, 30.09], [-10.84, 11.43, 29.6], [-9.16, 9.71, 26.24], [0.02, 2.63, 26.26], [-3.97, 8.32, 36.66], [0.28, 8.31, 36.13], [-4.34, 10.93, 33.45], [-2.35, 7.28, 32.9], [-6.86, 10.17, 29.86], [-2.56, 10.21, 29.59], [-2.06, 6.46, 26.77], [-4.65, 9.82, 26.11]], "relaxed_positions_A": [[-4.55, 6.94, 7.4], [-4.56, 11.86, 6.54], [-6.83, 11.19, 7.96], [-6.83, 8.32, 8.1], [-6.83, 7.42, 10.76], [-6.83, 12.07, 10.67], [-9.11, 11.17, 12.01], [-9.11, 8.38, 12.01], [-4.55, 7.46, 14.64], [-4.55, 12.1, 14.64], [-6.83, 11.17, 15.95], [-6.83, 8.38, 15.95], [-6.83, 7.46, 18.58], [-6.83, 12.1, 18.58], [-9.11, 11.13, 19.83], [-9.11, 8.34, 19.94], [-4.57, 7.37, 22.5], [-4.54, 11.96, 22.57], [-6.94, 11.26, 23.92], [-6.89, 8.26, 23.92], [0.0, 6.94, 7.4], [-4.56, 4.42, 6.54], [-6.83, 3.75, 7.96], [-2.27, 8.32, 8.1], [-2.28, 7.42, 10.76], [-6.83, 4.64, 10.67], [-4.55, 11.17, 12.01], [-4.55, 8.38, 12.01], [0.0, 7.46, 14.64], [-4.55, 4.66, 14.64], [-6.83, 3.74, 15.95], [-2.28, 8.38, 15.95], [-2.28, 7.46, 18.58], [-6.83, 4.66, 18.58], [-4.55, 11.16, 19.9], [-4.56, 8.37, 19.91], [0.07, 7.49, 22.57], [-4.52, 4.59, 22.49], [-6.73, 3.71, 23.96], [-2.3, 8.22, 23.97], [-9.11, 6.94, 7.4], [-9.11, 11.86, 6.54], [2.28, 3.75, 7.96], [-11.38, 8.32, 8.1], [-11.39, 7.42, 10.76], [2.28, 4.64, 10.67], [0.0, 3.74, 12.01], [0.0, 0.95, 12.01], [-9.11, 7.46, 14.64], [-9.11, 12.1, 14.64], [2.28, 3.74, 15.95], [-11.39, 8.38, 15.95], [-11.39, 7.46, 18.58], [2.28, 4.66, 18.58], [0.0, 3.75, 19.9], [0.0, 0.96, 19.91], [-9.17, 7.32, 22.53], [-9.11, 12.14, 22.4], [-11.25, 11.27, 23.95], [-11.39, 8.24, 24.04], [-9.11, 14.38, 7.4], [-0.0, 4.42, 6.54], [-2.28, 3.75, 7.96], [2.28, 8.32, 8.1], [2.28, 7.42, 10.76], [-2.28, 4.64, 10.67], [-4.55, 3.74, 12.01], [0.0, 8.38, 12.01], [0.0, 0.02, 14.64], [0.0, 4.66, 14.64], [-2.28, 3.74, 15.95], [2.28, 8.38, 15.95], [2.28, 7.46, 18.58], [-2.28, 4.66, 18.58], [-4.55, 3.71, 19.86], [0.0, 8.36, 19.92], [-0.04, 0.07, 22.55], [0.13, 4.68, 22.51], [-2.19, 4.28, 24.06], [2.3, 8.56, 23.97], [-9.72, 13.92, 36.72], [-10.02, 6.47, 36.19], [-0.97, 1.65, 33.51], [-8.1, 12.88, 32.96], [0.77, 7.84, 30.13], [-13.26, 7.79, 29.79], [-6.99, 13.41, 26.69], [2.32, 6.37, 26.47], [-6.3, 4.62, 36.72], [-2.05, 4.61, 36.19], [-6.66, 7.23, 33.51], [-4.68, 3.58, 32.96], [-9.2, 6.52, 30.1], [-4.83, 6.56, 29.84], [-4.25, 2.83, 26.48], [-6.99, 6.11, 26.53], [-11.99, 10.2, 36.72], [-7.75, 10.19, 36.19], [1.31, 5.37, 33.51], [-10.37, 9.16, 32.96], [-1.44, 4.09, 30.13], [-10.88, 11.42, 29.65], [-9.16, 9.68, 26.28], [0.08, 2.63, 26.2], [-4.02, 8.34, 36.72], [0.22, 8.33, 36.19], [-4.39, 10.95, 33.51], [-2.4, 7.3, 32.96], [-6.88, 10.19, 29.92], [-2.57, 10.25, 29.62], [-2.01, 6.56, 26.88], [-4.65, 9.82, 26.08]], "largest_force_eV_per_A": 0.025}, "run_times": ["structure search with the learned potential PET-MAD and D3 (112 atoms): 174 s on 16 vCPUs (AMD EPYC).", "r²SCAN+rVV10 potentials and edges of a bulk crystal in our DFT code (4 atoms): 13 s on 16 vCPUs (AMD EPYC).", "HSE06 band edges of a bulk crystal in our DFT code (4 atoms): 11 s on 16 vCPUs (AMD EPYC).", "r²SCAN+rVV10 relaxation of a slab in our DFT code (112 atoms): 3,244 s on 16 vCPUs (Intel Xeon).", "r²SCAN+rVV10 single point of a slab in our DFT code (112 atoms): 1,434 s on 16 vCPUs (Intel Xeon).", "r²SCAN+rVV10 relaxation of a slab in our DFT code, 2 runs (32 to 80 atoms): 36 to 54 s each on 16 vCPUs (Intel Xeon).", "r²SCAN+rVV10 single point of a slab in our DFT code, 2 runs (32 to 80 atoms): 53 to 188 s each on 16 vCPUs (Intel Xeon)."]}